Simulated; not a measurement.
{"capacitor": "A film of polar (Pca2₁) Hf₀.₅Zr₀.₅O₂ (001), 8 cation planes thick, at the polar bulk's lattice, between IrAl(110) electrodes, polarised upwards, with one O moved from the film's outermost layer into the electrode at the top face", "model": "It's a periodic stack at 0 K, which starts as one domain with abrupt, coherent interfaces, though the search may move their outermost anions. One slab of the electrode joins the film's top to the next image's bottom, which shorts the capacitor. The cell's area is 79.2 Å², each plane has 6 of the film's cations, and the electrodes are strained onto it. The alloy is one ordered arrangement, with the same composition in every layer, so its gap can differ from a random alloy's. Unless a change is named, the film starts stoichiometric, with each face ending in half of a plane of O, one for each outermost cation. Polarisation is counted from the cubic fluorite's, with every O kept between its two planes of cations.", "method": "Plane-wave PAW DFT in VASP 6.6.1 at 520 eV, with 2 irreducible k-points, Gaussian smearing of 0.15 eV and no spin. For each face the learned potential PET-MAD proposed structures, from a basin-hopping search of the registry and the outermost atoms' places, at one orientation of the electrode. Where it found several low ones, they were ranked by three DFT steps each, in a film of 6 cation planes whose middle was held as in the bulk. The whole stack's atoms and its third cell vector were then relaxed in r²SCAN+rVV10, with PET-MAD proposing the steps. Every other method is a single point on that structure. In that relaxed stack PET-MAD tried 18 anions to take and 24 places for the atom. After three DFT steps its best starts had 0.00 eV, 0.25 eV, 0.25 eV and 0.37 eV over the one that was relaxed in r²SCAN+rVV10, as a neutral cell. The defect repeats every 79 Å² (1.3×10¹⁴ cm⁻²), with its nearest image 5.2 Å away. A defect can trade electrons with the electrodes, and a charged one is then a sheet of charge, which can cost more than a dilute one would. No atom enters or leaves the cell. Where atoms took each other's sites, the defect is given where it ended. The emptied site is carried with the cation planes beside it. The bands' shifts are those of the electrostatic potential at the cations. A barrier is the distance from the Fermi level to the film's band edge, extrapolated to its outermost cations along the straight line of the electrostatic potential at its middle's atoms, whose slope is the field. In a polar (001) fluorite that line is fitted with a tail from each face, which falls to 31% a plane, so its field is the one that the middle would have without the faces' distortions. r²SCAN+rVV10's edges are those of a crystal that repeats the film's middle, on a Γ-centred mesh and without spin–orbit coupling. A layer's offset is null where it lacks a fifth or more of the bulk's anions. The outermost layer has the O on both sides of the outermost cations.", "known_errors": "Against measurements of which electrode takes more oxygen from Hf₀.₅Zr₀.₅O₂, three of four pairs are in the right order, which just misses our mark. TiN rightly comes before RuO₂, Mo and Pt, but W wrongly comes after Pt, by 0.3 eV (9%). Faces of nearly the same energy can have very different barriers, and the search can miss a lower one. Between HfO₂, Hf₀.₅Zr₀.₅O₂ and ZrO₂ on one electrode, beyond the usual shift between those films, 30% of the barriers differed by over 0.25 eV (14% of their mean), and the worst by 2.5 eV, which can reverse the change on switching. So such a difference may come from the face that was found, and not from the film or electrode.", "numerical_checks": "The relaxation took 5 DFT points, and left a largest force of 0.029 eV/Å. A single point with spin, repeated with a tighter tolerance as it hadn't settled, ended with no moment over 0.05 µB.", "doubts": ["Some of these results are doubtful; see the notes after them."], "the_film's_bulk": {"lattice": "stress-free", "atoms_in_its_cell": 12, "that_cell's_r²SCAN+rVV10_edges_A": [5.245, 5.035, 5.057], "angles_deg": [90.0, 90.0, 90.0], "gaps_eV": {"r²SCAN+rVV10": 4.59, "PBEsol": 4.03, "LDA": 3.97, "RPBE": 4.14, "TASK": 5.33, "HSE06": 5.75}, "the_polar_phase's_r²SCAN+rVV10_polarisation_across_the_film_uC_per_cm2": 54.7, "its_PBEsol_optical_permittivity": 5.22}, "the_electrodes": {"crystal": "CsCl-type IrAl", "face": "IrAl(110)", "r²SCAN+rVV10_bulk_a_b_c_A": [2.99, 2.99, 2.99], "principal_strains_to_fit_the_film_percent": [3.1, 1.3], "atomic_planes": 5, "atoms_in_its_first_plane": {"Al": 6, "Ir": 6}}, "energy_to_make_it_eV": {"r²SCAN+rVV10": 3.44, "PBEsol": 3.22, "LDA": 3.08, "RPBE": 3.32, "the_methods_agree_in_sign": "yes", "PBEsol_on_a_finer_k-mesh": 3.31}, "without_the_defect": {"outcome": "It stays polar, with 104% of the bulk's polarisation across its middle.", "r²SCAN+rVV10_barriers_at_the_bottom_and_top_eV": {"for_electrons": [2.14, 2.4], "for_holes": [2.49, 2.22]}, "r²SCAN+rVV10_upward_field_MV_per_cm": 1.5}, "r²SCAN+rVV10_surroundings": {"the_emptied_site": {"height_above_the_bottom_cation_plane_A": 18.09, "its_nearest_atoms_before_A": "Hf 1.95; Zr 2.00; Ir 2.11; O 2.58; O 2.66; O 2.67; O 2.72; O 2.97", "and_after_A": "Zr 1.78; O 1.84; Hf 1.87; Ir 2.10; O 2.26; Al 2.74; Ir 2.91"}, "the_moved_or_added_atom": {"height_above_the_bottom_cation_plane_A": 21.23, "its_nearest_atoms_A": "Al 1.79; Al 1.86; Al 1.90; Ir 2.13; Ir 2.82; Ir 2.96", "Bader_charge_e": -1.6, "depth_past_the_electrode's_first_plane_of_metal_A": 1.17}, "electrons_that_the_electrode's_own_atoms_gain_at_the_bottom_and_top_by_Bader": [-0.12, -0.64], "cation_planes_from_the_bottom": {"height_A": [0.0, 2.52, 5.06, 7.58, 10.11, 12.63, 15.13, 17.59], "cations'_offset_above_their_layer's_anions_A": [null, 0.27, 0.29, 0.29, 0.3, 0.3, 0.3, null], "that_offset_in_the_bulk_A": [0.29, 0.29, 0.29, 0.29, 0.29, 0.29, 0.29, 0.29], "states_at_the_Fermi_level_per_eV_and_cation": [0.067, 0.0024, 0.00018, 1.2e-05, 3.3e-05, 0.00041, 0.0051, 0.09], "cations'_mean_Bader_charge_e": [2.54, 2.67, 2.67, 2.67, 2.67, 2.67, 2.66, 2.4], "that_offset_without_the_defect_A": [null, 0.28, 0.3, 0.3, 0.3, 0.31, 0.32, null], "the_defect's_shift_of_the_bands_against_the_Fermi_level_eV": [-0.02, -0.05, -0.08, -0.11, -0.14, -0.18, -0.21, -0.07]}}, "r²SCAN+rVV10_structure": {"formula": "O96Hf24Zr24Al30Ir30", "cell_A": [[5.245, 0.0, 0.0], [0.005, 15.105, 0.0], [-0.222, 7.414, 31.289]], "only_these_atoms_are_printed": "those within 4.5 Å of the defect", "the_emptied_site_x_y_z_A": [1.43, 1.26, 18.09], "atoms_x_y_z_A": "Hf 5.03 14.97 15.00; Zr 2.45 2.69 15.16; O 3.40 0.97 15.62; O 1.27 14.06 16.16; O 0.95 1.37 16.31; O 3.94 13.80 16.49; O 3.99 3.57 16.52; O 1.29 3.94 16.58; Zr 2.50 0.04 17.36; Hf 0.23 12.73 17.40; Hf 0.12 2.53 17.69; Zr 2.81 4.96 17.71; O 3.68 1.45 18.15; Ir 0.93 13.93 19.62; Al 3.35 13.33 19.69; Al 5.04 11.04 19.77; Al 3.41 1.70 19.93; Ir 0.86 1.45 20.10; Ir 2.52 4.00 20.22; Al 5.17 3.89 20.31; Ir 2.44 11.14 20.31; O 3.87 14.09 21.23; Al 5.17 15.09 22.09; Al 1.66 2.54 22.23; Al 3.51 12.53 22.25; Ir 4.27 2.51 22.29; Ir 0.91 12.56 22.31; Ir 4.31 10.06 22.34; Ir 2.42 0.07 22.35; Al 1.66 13.84 24.34; Al 5.20 11.38 24.35; Al 3.41 1.24 24.35; Ir 0.77 1.26 24.36; Ir 4.29 13.85 24.37; Ir 2.58 11.32 24.40"}, "notes_on_the_results": {"doubts": ["Atoms near the defect ended up to 1.7 Å from their sites, so the energy includes their moving, and it may be spread over several sites.", "At one face or both, the electrode's atoms moved by a median of up to 0.4 Å against the film, so the energy includes its sliding or rearranging."]}, "run_times": ["r²SCAN+rVV10 relaxation of the film's bulk crystal in VASP (12 atoms): 974 s on 32 vCPUs (AMD EPYC).", "r²SCAN+rVV10, PBEsol, LDA, RPBE, TASK band edges of the film's bulk crystal in VASP (12 atoms): 110 s on 32 vCPUs (AMD EPYC).", "HSE06 band edges of the film's bulk crystal in VASP (12 atoms): 2,856 s on 32 vCPUs (AMD EPYC).", "r²SCAN+rVV10 Berry phases and PBEsol optical permittivity of the film's bulk crystal in VASP (12 atoms): 1,084 s on 32 vCPUs (AMD EPYC).", "r²SCAN+rVV10 relaxation of an electrode's bulk crystal in VASP (2 atoms): 121 s on 16 vCPUs (AMD EPYC).", "search for an interface's structure with the learned potential PET-MAD, 2 runs (132 atoms): 449 to 918 s each on 32 vCPUs (AMD EPYC, Intel Xeon).", "first relaxation of a capacitor with the learned potential PET-MAD, 8 runs (168 to 204 atoms): 16 to 25 s each on 8 vCPUs (AMD EPYC, Intel Xeon).", "r²SCAN+rVV10 relaxation of a capacitor in VASP, with steps from PET-MAD, 14 runs (168 to 204 atoms): 1,767 to 21,481 s each on 32 vCPUs (AMD EPYC, Intel Xeon).", "search for a defect's site with the learned potential PET-MAD, 3 runs (204 atoms): 345 to 467 s each on 32 vCPUs (AMD EPYC, Intel Xeon).", "r²SCAN+rVV10 single point of a capacitor in VASP, with Bader charges by critic2, 2 runs (204 atoms): 1,375 to 1,407 s each on 32 vCPUs (Intel Xeon).", "PBEsol, LDA, RPBE single points of a capacitor in VASP, 2 runs (204 atoms): 1,339 to 1,622 s each on 32 vCPUs (AMD EPYC).", "PBEsol single point of a capacitor in VASP, 2 runs (204 atoms): 1,572 to 1,617 s each on 32 vCPUs (AMD EPYC, Intel Xeon).", "r²SCAN+rVV10 single point of a capacitor with spin in VASP, 2 runs (204 atoms): 2,742 to 3,045 s each on 32 vCPUs (AMD EPYC).", "tighter r²SCAN+rVV10 single point of a capacitor with spin in VASP (204 atoms): 5,196 s on 32 vCPUs (AMD EPYC).", "TASK single point of a capacitor in VASP (204 atoms): 1,522 s on 32 vCPUs (AMD EPYC).", "r²SCAN+rVV10 band edges and Berry phase of a crystal that repeats the film's middle in VASP (12 atoms): 137 s on 32 vCPUs (AMD EPYC)."]}